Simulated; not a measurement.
{"formula": "Zr3Ni2Ga6", "space_group": "Pmmn", "property": "Bader charges", "method": {"name": "r²SCAN, with Bader's analysis of the density", "program": "our DFT code", "known_error": "In our tests on over 100 crystals, our DFT code's and VASP's mean charges of an element differed by 0.01 e in the median, and by about 0.3 e at most, in perchlorates, where our DFT code's match a calculation with all the electrons."}, "notes": ["Sites are numbered by element in the order of the structure's list, and are given only where an element's atoms differ by 0.05 e or more.", "A Bader charge is not an oxidation state: in a salt it's usually smaller, and in an alloy it also counts how the atoms share the space.", "Our own script averages the atoms' charges, and gives any maximum of the density on a bond between two like atoms of a non-metal or metalloid to those atoms.", "Electrons between the atoms, as in an electride, count as an atom's unless the density has a maximum there."], "caution": "The crystal's structure or ground state is in some doubt; see the notes after the results.", "values": {"mean_charges_e": {"Zr": 1.37, "Ni": -0.48, "Ga": -0.53}, "charges_of_unlike_sites_e": {"Ga1": -0.15, "Ga2": -0.36, "Ga3": -0.45, "Ga4": -0.87}, "mean_basin_volumes_Å3": {"Zr": 15.0, "Ni": 14.2, "Ga": 17.2}}, "structure": {"origin_choice": 2, "cell": {"a": 5.359, "b": 8.621, "c": 7.634}, "sites": [["Zr", "2a", 0.25, 0.25, 0.2345], ["Zr", "4e", 0.25, 0.5343, 0.648], ["Ni", "4c", 0, 0, 0], ["Ga", "2a", 0.25, 0.25, 0.8777], ["Ga", "2b", 0.25, 0.75, 0.9345], ["Ga", "4e", 0.25, 0.5658, 0.2534], ["Ga", "4f", 0.0106, 0.25, 0.556]], "relaxed_in": "r²SCAN", "starting_structure": "a guess, made by putting other elements into another crystal's structure, and relaxing or resizing it with learned potentials"}, "ground_state": {"method": "r²SCAN", "program": "our DFT code", "energy_above_hull_meV_per_atom": 63, "magnetic_order": "antiferromagnetic", "kind_of_order_is_decided_in_this_method": false}, "notes_on_the_results": {"notes": ["The remaining notes are on the crystal's structure and ground state.", "The magnetic order is undecided, since the lowest states are too close to rank with confidence. DFT often gives a metal weak moments that the real one lacks, so this one's may not be real."]}, "run_times": {"this_property": ["Our DFT code, r²SCAN single point with Bader charges (22 atoms, 240 k-points, spin-polarised): 3.0 min on 16 vCPUs (Intel Xeon)."]}}